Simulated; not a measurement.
{"property": "how strain changes a point defect's energies", "host": "zinc-blende InP", "formula": "InP", "defect": "Hg on a site of In", "symbol": "Hg_In", "method": "Plane-wave PAW DFT, in a supercell of 256 sites with one k-point away from Γ, Gaussian smearing of 0.01 eV and no symmetry, at 0 K and without vibrations, dispersion or spin–orbit coupling. Each charge starts from its own lowest site, structure and spin, which a search of many sites, rebonded shapes and random moves had found in r²SCAN and HSE06, without strain. HSE06 relaxed the atoms to 0.005 eV/Å without strain, and to 0.01 at each strain of the series. DD-r²SCAN and r²SCAN each moved the atoms again, without strain. Each method has its own lattice and elastic constants, and its cutoff's middle is 390 eV in HSE06, 450 eV in DD-r²SCAN and 450 eV in r²SCAN. DD-r²SCAN is a dielectric-dependent global hybrid on r²SCAN, whose 10.3% of exact exchange is the inverse of r²SCAN's optical permittivity. Each relaxed cell was searched for lower electronic states. A strained one starts from the unstrained structure and magnetic order, so another form may come lower under strain. Dipoles come from the stress less the perfect supercell's, averaged over the defect's own symmetry. Charged formation energies have Kumagai and Oba's correction, with r²SCAN's static permittivity and its slope in the strain. Their dipoles take the band edge's own slope, in place of the program's estimated offset.", "known_error": "Against measurements, and as a share of their mean size, HSE06 missed the volumes of 12 dopants in Si, Ge, GaAs and diamond by 20% on average, the pressure shifts of 16 levels in Si, Ge, GaAs and InP by 19%, and the traceless dipoles of 6 defects in Si and diamond by 26%, with every clear sign right. Most of those levels' shifts are largely the band's own. No other host was checked, and so no oxide or nitride.", "definitions": "Strain and stress are positive in tension. The conventional cell's a lies along x and its b in the plane of x and y, and tensors are listed as xx, yy, zz, yz, xz and xy. The elastic dipole is minus the formation energy's slope in the strain, with the atoms' chemical potentials fixed. The relaxation volume is that energy's slope in the pressure, where 1 Å³ is 6.24 meV/GPa. It's the crystal's change of volume at a fixed number of sites. An atom's listed neighbours are only its nearest, and may leave out bonds that are over about a tenth longer. A charged defect's values depend on where its electrons go, and have the Fermi level tied to the valence band's top unless they name the conduction band. Where a strain splits either edge, dipoles and slopes take its mean, while the series takes the highest valence state and the lowest conduction one. Under biaxial strain the crystal is a film on the named plane with a free face, and under uniaxial stress a bar along the named direction with free sides, both by linear elasticity.", "notes": [], "host_crystal": {"space_group": "F-43m", "a_b_c_Å": {"HSE06": [5.902, 5.902, 5.902], "DD-r²SCAN": [5.892, 5.892, 5.892], "r²SCAN": [5.907, 5.907, 5.907]}, "volume_per_atom_Å3": {"HSE06": 25.7, "DD-r²SCAN": 25.57, "r²SCAN": 25.76}, "bulk_modulus_GPa": {"HSE06": 69, "DD-r²SCAN": 71, "r²SCAN": 68}, "elastic_constants_in_HSE06_GPa": {"C11": 100, "C12": 54, "C44": 47}, "band_gap_eV": {"HSE06": 1.36, "DD-r²SCAN": 1.53, "r²SCAN": 1.03}, "gap_under_pressure_meV_per_GPa": {"HSE06": 88.5, "DD-r²SCAN": 87.7, "r²SCAN": 85.5}, "dipole_to_add_per_unit_charge_for_the_conduction_band_in_HSE06_eV": [6.1, 6.1, 6.1, 0.0, 0.0, 0.0]}, "states": [{"charge": -1, "net_spin_μB": 0, "structure_in_HSE06": {"point_group_within_0.04_Å": "-43m", "in_words": "One Hg has 4 P at 2.56 Å, and lies on a site of In, which in the perfect crystal has 4 neighbours at a mean 2.56 Å.", "nearest_atoms_Å": ["Hg 0.00 0.00 0.00", "P -1.48 -1.48 -1.48", "P 1.48 1.48 -1.48", "P 1.48 -1.48 1.48", "P -1.48 1.48 1.48"]}, "Bader_charges_and_volumes_in_HSE06": "Hg +0.24 e and 26.1 Å³; the perfect host's In +0.99 e and 21.4 Å³; the perfect host's P -0.99 e and 30.0 Å³", "elastic_dipole_eV": {"HSE06": [-0.3, -0.3, -0.3, 0.0, 0.0, 0.0], "DD-r²SCAN": [-0.4, -0.4, -0.4, 0.0, 0.0, 0.0], "r²SCAN": [-0.4, -0.4, -0.4, 0.0, 0.0, 0.0]}, "relaxation_volume_Å3": {"HSE06": -0.7, "DD-r²SCAN": -0.9, "r²SCAN": -1.1}, "relaxation_volume_with_the_Fermi_level_at_the_conduction_band_Å3": {"HSE06": -14.9, "DD-r²SCAN": -15.0, "r²SCAN": -14.7}, "slopes_of_the_formation_energy": {"meV_per_%_of_biaxial_strain": {"(0 0 1)": {"HSE06": 3, "DD-r²SCAN": 4, "r²SCAN": 4}}, "meV_per_%_of_strain_under_uniaxial_stress": {"[1 1 0]": {"HSE06": 1, "DD-r²SCAN": 2, "r²SCAN": 2}}}}], "agreement_of_the_methods": "Each of the defect's volumes and slopes has 3 methods. Of the 2 that aren't close to zero, they agree on every sign, and their range is a median 19% of the largest size.", "series_in_HSE06": {"hydrostatic_pressure": {"volume_change_%": [-1.5, 0.0, 1.5], "pressure_GPa": [1.08, 0.0, -1.0], "band_gap_eV": [1.456, 1.364, 1.272], "charge_-1": {"change_in_formation_energy_meV": [-6, 0, 4], "mean_distance_from_Hg_to_its_4_nearest_P_Å": [2.542, 2.556, 2.57]}}, "biaxial_strain_on_(0 0 1)": {"strain_%": [-2.0, -1.0, 0.0, 1.0, 2.0], "stress_GPa": [-2.05, -0.99, 0.0, 0.94, 1.82], "volume_change_per_unit_strain": 0.93, "band_gap_eV": [1.398, 1.384, 1.364, 1.24, 1.119], "rise_of_the_valence_top_beyond_its_mean_slope_meV": [75, 36, 0, 66, 127], "what_spin–orbit_coupling_would_add_to_that_rise_meV": [-3, -2, 0, -21, -28], "charge_-1": {"change_in_formation_energy_meV": [-85, -40, 0, -64, -125], "mean_distance_from_Hg_to_its_4_nearest_P_Å": [2.54, 2.548, 2.556, 2.566, 2.575]}}, "uniaxial_stress_along_[1 1 0]": {"strain_%": [-1.0, 0.0, 1.0], "stress_GPa": [-0.97, 0.0, 0.94], "volume_change_per_unit_strain": 0.46, "band_gap_eV": [1.339, 1.364, 1.302], "rise_of_the_valence_top_beyond_its_mean_slope_meV": [51, 0, 32], "what_spin–orbit_coupling_would_add_to_that_rise_meV": [-18, 0, -8], "charge_-1": {"change_in_formation_energy_meV": [-53, 0, -31], "mean_distance_from_Hg_to_its_4_nearest_P_Å": [2.552, 2.556, 2.561]}}}, "run_times": ["HSE06 relaxation and search for lower states of the perfect supercell, in the DFT code (256 atoms): 72 s on one H200.", "HSE06 relaxation and search for lower states, in the DFT code (256 atoms): 73 s on one H100.", "HSE06 relaxations and searches for lower states under strain of the perfect supercell, in the DFT code, 3 runs (256 atoms): 112 to 225 s each on one H200.", "HSE06 relaxations and searches for lower states under strain, in the DFT code (256 atoms): 520 s on one H100.", "DD-r²SCAN relaxation and search for lower states of the perfect supercell, in the DFT code (256 atoms): 83 s on one H200.", "DD-r²SCAN relaxation and search for lower states, in the DFT code (256 atoms): 98 s on one H100.", "r²SCAN relaxation and search for lower states of the perfect supercell, in the DFT code (256 atoms): 167 s on 32 vCPUs (AMD EPYC).", "r²SCAN relaxation and search for lower states, in the DFT code (256 atoms): 336 s on 32 vCPUs (AMD EPYC 9755)."]}